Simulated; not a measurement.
{"formula": "Ba2Al2O5", "space_group": "Imma", "property": "lattice thermal conductivity", "of": {"temperature_K": 300}, "method": {"name": "harmonic phonons by finite displacements in r²SCAN", "program": "Our DFT code for the forces and phonopy 4.13 for the interpolation, with our own scripts for the force constants and sums", "known_error": "In our tests of r²SCAN, 11 of 136 crystals with a measured structure had an imaginary mode, and in 7 crystals whose lowest mode was at 20i to 73i cm⁻¹, VASP's lay within 9 cm⁻¹ of it."}, "notes": ["Wavevectors q are in the reciprocal axes of the conventional cell. After ≡ comes the shortest equivalent one.", "The remaining notes are on the crystal's structure and ground state.", "The gap in r²SCAN is typically 20 to 30% too narrow, by our tests."], "caution": "Some of these results are doubtful; see the notes after them.", "values": {"conductivity_W_per_m_K": null}, "structure": {"cell": {"a": 5.687, "b": 14.811, "c": 5.812}, "sites": [["Ba", "8h", 0, 0.1184, 0.5072], ["Al", "4a", 0, 0, 0], ["Al", "4e", 0, 0.25, 0.0748], ["O", "4c", 0.25, 0.25, 0.25], ["O", "8g", 0.25, 0.0063, 0.25], ["O", "8h", 0, 0.1399, 0.9576]], "relaxed_in": "r²SCAN", "starting_structure": "a guess, made by putting other elements into a known structure and scaling its cell"}, "ground_state": {"method": "r²SCAN", "program": "our DFT code", "energy_above_hull_meV_per_atom": 141, "magnetic_order": "none"}, "notes_on_the_results": {"notes": ["No conductivity was calculated, since the Boltzmann equation needs every phonon to be real.", "There are imaginary modes at 3 of the 5 wavevectors that were calculated. The lowest calculated mode is 87i cm⁻¹ at the zone-boundary point q = (0, 0, 1) ≡ (0, 1, 0). It has 100% of its kinetic energy on O. O moves furthest. So the crystal would distort at 0 K, unless zero-point motion prevents it. Heat can make such a structure stable, which harmonic phonons can't show.", "The remaining notes are on the crystal's structure and ground state.", "The crystal's relaxation began in space group Ima2 with 18 atoms in the primitive cell, and ended within 0.03 Å of the higher symmetry of space group Imma."]}, "run_times": {"this_property": ["Our DFT code, r²SCAN single point (18 atoms, 72 k-points): 15 s on 4 vCPUs (AMD EPYC).", "Our DFT code, r²SCAN single point, 80 runs: from 8 s (18 atoms, 72 k-points) to 24 s (36 atoms, 36 k-points) on 16 vCPUs (AMD EPYC), summing to 22 min.", "Our DFT code, r²SCAN DFPT permittivity and Born charges with their ground state (18 atoms, 36 k-points, further k-points of its own for the field's response): 14 s on 16 vCPUs (AMD EPYC).", "phonopy, phonon spectrum and thermal properties from given force constants (18 atoms): 7 s on 4 vCPUs (AMD EPYC).", "phonopy, phonon density of states from given force constants (18 atoms): 4 s on 4 vCPUs (AMD EPYC).", "Together these used 6.0 vCPU-hours."]}}